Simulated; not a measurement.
{"series": "Selective deposition: Mo(PhEt)₂ [bis(ethylbenzene)molybdenum] on a layer of each inhibitor on bare Mo(110)", "what_changes": "the inhibitor", "about": "These values are gathered from the members' own records, and the series may have further members that aren't given here. A pair of members is compared in the methods that have both. The methods disagree on it if two put it in opposite orders, each by more than any stated margin, and it's otherwise too close to tell if one is within that margin. Signs are counted likewise. A percentage is null where the mean size is within the margin. Agreement between methods doesn't show that they're right.", "quantities": [{"quantity": "the whole precursor's adsorption energy on the full layer, in eV", "methods_and_checks": ["Plane-wave PAW DFT on slabs in the DFT code. Learned potentials proposed the structures, r²SCAN+rVV10 converged them, and any other method is a single point on those. Energies have no zero-point terms. Each member has the fastest of its searched reactions, by transition-state theory at 250 °C and 10 Pa, so the sort can change along the series. A product can fall back until its by-product leaves, or until a further step uses it up, which is assumed to take a second. An H atom that splits off an arriving molecule on a metal is assumed not to return. The layer is one packing in a small periodic cell, on an ideal slab, and a missing molecule repeats in every cell. A real layer has a range of gaps, and boundaries and dirt, and can spread aside to make room. A co-reactant can also change it, as by hydrolysing a silane's remaining ligands. So these numbers don't say whether a real film grows. No barrier in a layer has been checked against a measurement. Forty cases on layers were searched again, from another seed and with twice the effort. In r²SCAN+rVV10, 76 bound states moved by 0.06 eV on average (5% of the binding), and three were lower by 0.2 to 0.9 eV. 126 reactions' tops moved by 0.15 eV (13% of their mean distance from the gas's level): 12 were lower by 0.2 to 1.3 eV, and 14 higher by 0.2 to 1.0. So the fastest rate at 250 °C moved over a hundredfold on 17 of 75 faces. Both searches share their potentials and their rules for sites, and can miss the same path. These are calculated steps on ideal slabs, and no forecast of whether or where a film grows, even where the methods agree. A rule that we built on such steps called 22 of 50 published cases of selective deposition rightly (44%), where always saying “no selectivity” gets 25."], "members": [{"member": "EtOH [ethanol]", "r²SCAN+rVV10": -0.62, "rev-vdW-DF2": -0.53, "optB88-vdW": -0.79}, {"member": "Si(nPr)(OMe)₃ [trimethoxy(propyl)silane]", "r²SCAN+rVV10": -0.85, "rev-vdW-DF2": -0.74, "optB88-vdW": -1.1}, {"member": "SiMe₂(NMe₂)₂ [bis(dimethylamino)dimethylsilane]", "r²SCAN+rVV10": -0.87, "rev-vdW-DF2": -0.73, "optB88-vdW": -1.08}, {"member": "SiMe₃(NMe₂) [(dimethylamino)trimethylsilane]", "r²SCAN+rVV10": -0.75, "rev-vdW-DF2": -0.64, "optB88-vdW": -0.94}, {"member": "butanal", "r²SCAN+rVV10": -0.67, "rev-vdW-DF2": -0.57, "optB88-vdW": -0.87}, {"member": "hexyne [3-hexyne]", "r²SCAN+rVV10": -0.84, "rev-vdW-DF2": -0.73, "optB88-vdW": -1.02}]}, {"quantity": "the energy of the fastest reaction's top on the full layer, from the reactants, in eV", "methods_and_checks": ["Plane-wave PAW DFT on slabs in the DFT code. Learned potentials proposed the structures, r²SCAN+rVV10 converged them, and any other method is a single point on those. Energies have no zero-point terms. Each member has the fastest of its searched reactions, by transition-state theory at 250 °C and 10 Pa, so the sort can change along the series. A product can fall back until its by-product leaves, or until a further step uses it up, which is assumed to take a second. An H atom that splits off an arriving molecule on a metal is assumed not to return. The layer is one packing in a small periodic cell, on an ideal slab, and a missing molecule repeats in every cell. A real layer has a range of gaps, and boundaries and dirt, and can spread aside to make room. A co-reactant can also change it, as by hydrolysing a silane's remaining ligands. So these numbers don't say whether a real film grows. No barrier in a layer has been checked against a measurement. Forty cases on layers were searched again, from another seed and with twice the effort. In r²SCAN+rVV10, 76 bound states moved by 0.06 eV on average (5% of the binding), and three were lower by 0.2 to 0.9 eV. 126 reactions' tops moved by 0.15 eV (13% of their mean distance from the gas's level): 12 were lower by 0.2 to 1.3 eV, and 14 higher by 0.2 to 1.0. So the fastest rate at 250 °C moved over a hundredfold on 17 of 75 faces. Both searches share their potentials and their rules for sites, and can miss the same path. These are calculated steps on ideal slabs, and no forecast of whether or where a film grows, even where the methods agree. A rule that we built on such steps called 22 of 50 published cases of selective deposition rightly (44%), where always saying “no selectivity” gets 25."], "members": [{"member": "EtOH [ethanol]", "note": "Mo(PhEt)₂ → C₁₆H₁₉Mo* + H*, by C–H scission.", "r²SCAN+rVV10": 0.64, "rev-vdW-DF2": 0.92, "optB88-vdW": 0.73}, {"member": "Si(nPr)(OMe)₃ [trimethoxy(propyl)silane]", "note": "Mo(PhEt)₂ → C₁₆H₁₉Mo* + H*, by C–H scission.", "r²SCAN+rVV10": 0.42, "rev-vdW-DF2": 0.7, "optB88-vdW": 0.45}, {"member": "SiMe₂(NMe₂)₂ [bis(dimethylamino)dimethylsilane]", "note": "Mo(PhEt)₂ → C₁₆H₁₉Mo* + H*, by C–H scission. Somewhere on its path inhibitors have moved across the face, with no barrier calculated for that.", "r²SCAN+rVV10": 0.6, "rev-vdW-DF2": 0.79, "optB88-vdW": 0.52}, {"member": "SiMe₃(NMe₂) [(dimethylamino)trimethylsilane]", "note": "Mo(PhEt)₂ → C₁₆H₁₉Mo* + H*, by C–H scission.", "r²SCAN+rVV10": 0.51, "rev-vdW-DF2": 0.72, "optB88-vdW": 0.57}, {"member": "butanal", "note": "Mo(PhEt)₂ → C₁₆H₁₉Mo* + H*, by C–H scission.", "r²SCAN+rVV10": 2.35, "rev-vdW-DF2": 2.62, "optB88-vdW": 2.34}, {"member": "hexyne [3-hexyne]", "note": "Mo(PhEt)₂ → C₁₆H₁₉Mo* + H*, by C–H scission.", "r²SCAN+rVV10": 1.32, "rev-vdW-DF2": 1.52, "optB88-vdW": 1.26}]}, {"quantity": "the whole precursor's adsorption energy on the layer with one molecule missing, in eV", "methods_and_checks": ["Plane-wave PAW DFT on slabs in the DFT code. Learned potentials proposed the structures, r²SCAN+rVV10 converged them, and any other method is a single point on those. Energies have no zero-point terms. Each member has the fastest of its searched reactions, by transition-state theory at 250 °C and 10 Pa, so the sort can change along the series. A product can fall back until its by-product leaves, or until a further step uses it up, which is assumed to take a second. An H atom that splits off an arriving molecule on a metal is assumed not to return. The layer is one packing in a small periodic cell, on an ideal slab, and a missing molecule repeats in every cell. A real layer has a range of gaps, and boundaries and dirt, and can spread aside to make room. A co-reactant can also change it, as by hydrolysing a silane's remaining ligands. So these numbers don't say whether a real film grows. No barrier in a layer has been checked against a measurement. Forty cases on layers were searched again, from another seed and with twice the effort. In r²SCAN+rVV10, 76 bound states moved by 0.06 eV on average (5% of the binding), and three were lower by 0.2 to 0.9 eV. 126 reactions' tops moved by 0.15 eV (13% of their mean distance from the gas's level): 12 were lower by 0.2 to 1.3 eV, and 14 higher by 0.2 to 1.0. So the fastest rate at 250 °C moved over a hundredfold on 17 of 75 faces. Both searches share their potentials and their rules for sites, and can miss the same path. These are calculated steps on ideal slabs, and no forecast of whether or where a film grows, even where the methods agree. A rule that we built on such steps called 22 of 50 published cases of selective deposition rightly (44%), where always saying “no selectivity” gets 25."], "members": [{"member": "EtOH [ethanol]", "r²SCAN+rVV10": -0.8, "rev-vdW-DF2": -0.63, "optB88-vdW": -0.93}, {"member": "Si(nPr)(OMe)₃ [trimethoxy(propyl)silane]", "r²SCAN+rVV10": -1.32, "rev-vdW-DF2": -1.08, "optB88-vdW": -1.24}, {"member": "SiMe₂(NMe₂)₂ [bis(dimethylamino)dimethylsilane]", "r²SCAN+rVV10": -1.88, "rev-vdW-DF2": -1.71, "optB88-vdW": -2.16}, {"member": "SiMe₃(NMe₂) [(dimethylamino)trimethylsilane]", "r²SCAN+rVV10": -3.22, "rev-vdW-DF2": -2.81, "optB88-vdW": -2.87}, {"member": "butanal", "r²SCAN+rVV10": -0.68, "rev-vdW-DF2": -0.55, "optB88-vdW": -0.88}, {"member": "hexyne [3-hexyne]", "r²SCAN+rVV10": -0.85, "rev-vdW-DF2": -0.75, "optB88-vdW": -1.05}]}, {"quantity": "the energy of the fastest reaction's top on the layer with one molecule missing, from the reactants, in eV", "methods_and_checks": ["Plane-wave PAW DFT on slabs in the DFT code. Learned potentials proposed the structures, r²SCAN+rVV10 converged them, and any other method is a single point on those. Energies have no zero-point terms. Each member has the fastest of its searched reactions, by transition-state theory at 250 °C and 10 Pa, so the sort can change along the series. A product can fall back until its by-product leaves, or until a further step uses it up, which is assumed to take a second. An H atom that splits off an arriving molecule on a metal is assumed not to return. The layer is one packing in a small periodic cell, on an ideal slab, and a missing molecule repeats in every cell. A real layer has a range of gaps, and boundaries and dirt, and can spread aside to make room. A co-reactant can also change it, as by hydrolysing a silane's remaining ligands. So these numbers don't say whether a real film grows. No barrier in a layer has been checked against a measurement. Forty cases on layers were searched again, from another seed and with twice the effort. In r²SCAN+rVV10, 76 bound states moved by 0.06 eV on average (5% of the binding), and three were lower by 0.2 to 0.9 eV. 126 reactions' tops moved by 0.15 eV (13% of their mean distance from the gas's level): 12 were lower by 0.2 to 1.3 eV, and 14 higher by 0.2 to 1.0. So the fastest rate at 250 °C moved over a hundredfold on 17 of 75 faces. Both searches share their potentials and their rules for sites, and can miss the same path. These are calculated steps on ideal slabs, and no forecast of whether or where a film grows, even where the methods agree. A rule that we built on such steps called 22 of 50 published cases of selective deposition rightly (44%), where always saying “no selectivity” gets 25."], "members": [{"member": "EtOH [ethanol]", "note": "Mo(PhEt)₂ → C₁₆H₁₉Mo* + H*, by C–H scission. Somewhere on its path inhibitors have moved across the face, with no barrier calculated for that.", "r²SCAN+rVV10": 0.25, "rev-vdW-DF2": 0.51, "optB88-vdW": 0.34}, {"member": "Si(nPr)(OMe)₃ [trimethoxy(propyl)silane]", "note": "Mo(PhEt)₂ → C₁₆H₁₉Mo* + H*, by C–H scission. Its top is a constrained structure, and no saddle.", "r²SCAN+rVV10": -1.41, "rev-vdW-DF2": -1.09, "optB88-vdW": -1.2}, {"member": "SiMe₂(NMe₂)₂ [bis(dimethylamino)dimethylsilane]", "note": "Mo(PhEt)₂ → C₁₆H₁₉Mo* + H*, by C–H scission.", "r²SCAN+rVV10": -1.85, "rev-vdW-DF2": -1.68, "optB88-vdW": -2.12}, {"member": "SiMe₃(NMe₂) [(dimethylamino)trimethylsilane]", "note": "Mo(PhEt)₂ → C₁₆H₁₉Mo* + H*, by C–H scission.", "r²SCAN+rVV10": -3.09, "rev-vdW-DF2": -2.68, "optB88-vdW": -2.7}, {"member": "butanal", "note": "Mo(PhEt)₂ → C₁₆H₁₉Mo* + H*, by C–H scission.", "r²SCAN+rVV10": 1.26, "rev-vdW-DF2": 1.47, "optB88-vdW": 1.12}, {"member": "hexyne [3-hexyne]", "note": "Mo(PhEt)₂ → C₁₆H₁₉Mo* + H*, by C–H scission.", "r²SCAN+rVV10": -0.03, "rev-vdW-DF2": 0.11, "optB88-vdW": -0.09}]}]}